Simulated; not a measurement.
{"material": "amorphous Ge₂₃Sb₁₈Te₅₉", "family": "chalcogenide glasses", "design": {"Ge": 23, "As": 0, "Sb": 18, "Si": 0, "Ga": 0, "chalcogens": {"Te": 100}}, "nominal_atomic_percent": {"Ge": 23, "Sb": 18, "Te": 59.0}, "method": "One small cell of this glass, which a learned potential quenched from the melt. r²SCAN-D3 in the DFT code relaxed the atoms without spin, in a cell whose volume the potential had set, and HSE06 was run on the result. A gap lies between a cell's highest filled and lowest empty levels at Γ. The gap without tail states leaves about four orbitals per hundred atoms out of each band. The formation energy is from the elements' crystals, with no correction. The quench is many orders of magnitude faster than any real melt's, and the glass has no hydrogen or pores, so a deposited film may be denser or lighter. This composition may crystallise or unmix when it is really melted. In tests r²SCAN-D3 lowered the potential's resting cells by 20 to 75 meV/atom, so the potential's structures are approximate.", "check_against_measurements": "None of these values has been checked against measurements.", "atoms_in_the_cell": {"Ge": 18, "Sb": 14, "Te": 46}, "shows_crystalline_order": false, "formation_energy_ev_per_atom": 0.008, "r2scan_gap_ev": 0.264, "r2scan_gap_without_tail_states_ev": 1.0, "hse06_gap_ev": 0.42, "hse06_gap_without_tail_states_ev": 1.287, "relaxation": {"converged": true, "steps": 13, "energy_change_ev": -1.883, "largest_force_left_ev_per_angstrom": 0.039}, "structure_from_the_learned_potential": {"cubic_cell_side_angstrom": 13.676, "positions_angstrom": {"Ge": [[11.27, 11.661, 9.671], [13.132, 10.063, 13.014], [8.685, 0.191, 6.356], [6.119, 10.976, 11.435], [5.753, 2.641, 11.955], [7.103, 5.556, 9.277], [4.639, 8.092, 7.599], [4.901, 8.395, 5.056], [4.866, 7.945, 11.669], [9.075, 4.32, 12.575], [1.131, 12.819, 4.606], [3.057, 3.079, 0.358], [5.156, 6.465, 3.472], [0.437, 7.695, 3.198], [10.672, 9.84, 13.177], [7.855, 4.206, 1.303], [2.392, 7.184, 10.1], [12.131, 6.314, 13.663]], "Sb": [[9.052, 9.797, 6.769], [4.054, 10.046, 1.029], [12.635, 0.93, 7.457], [10.373, 8.085, 4.689], [7.169, 3.949, 5.762], [4.95, 12.039, 4.434], [11.744, 12.208, 2.345], [3.48, 0.592, 7.672], [1.41, 1.822, 11.033], [1.073, 3.213, 4.897], [13.368, 7.72, 7.282], [9.037, 2.106, 9.371], [12.898, 2.286, 1.097], [5.038, 11.815, 7.499]], "Te": [[2.416, 9.371, 8.423], [4.51, 4.349, 4.819], [11.929, 6.028, 2.592], [10.816, 9.011, 8.848], [9.789, 10.184, 1.907], [2.931, 4.143, 11.626], [9.901, 3.057, 2.626], [6.911, 0.837, 4.483], [3.852, 5.697, 8.394], [13.617, 6.151, 9.665], [10.021, 7.404, 12.559], [2.887, 9.922, 4.334], [5.555, 2.556, 1.101], [7.476, 12.879, 8.488], [3.372, 10.392, 11.942], [10.033, 2.513, 6.565], [12.393, 3.945, 12.477], [12.824, 1.098, 4.265], [8.838, 0.506, 2.432], [11.713, 0.988, 10.218], [12.792, 9.592, 4.746], [7.659, 6.427, 2.704], [10.525, 12.085, 5.841], [0.594, 7.721, 13.088], [0.024, 11.229, 10.79], [11.409, 0.098, 13.66], [1.576, 6.505, 5.409], [1.122, 12.54, 7.413], [9.433, 11.534, 11.662], [4.831, 12.675, 1.521], [7.518, 6.643, 6.695], [6.887, 9.94, 4.221], [1.734, 4.637, 1.945], [0.896, 2.984, 7.788], [6.428, 8.827, 9.599], [3.03, 1.081, 4.464], [3.706, 6.645, 1.31], [6.565, 9.203, 13.517], [8.332, 1.643, 12.246], [1.645, 0.845, 0.14], [0.587, 11.164, 1.41], [6.52, 5.296, 12.1], [3.728, 0.268, 10.529], [6.271, 3.045, 8.385], [9.744, 4.845, 9.828], [11.292, 5.989, 6.355]]}}, "structure_relaxed_by_dft": {"cubic_cell_side_angstrom": 13.676, "positions_angstrom": {"Ge": [[11.332, 11.671, 9.555], [13.143, 9.983, 12.948], [8.869, 0.099, 6.238], [6.064, 10.964, 11.47], [5.926, 2.674, 11.932], [7.163, 5.293, 9.352], [4.291, 8.247, 7.821], [4.741, 8.518, 5.329], [4.743, 7.981, 11.723], [9.498, 4.191, 12.361], [0.975, 12.786, 4.445], [3.158, 3.348, 0.477], [5.049, 6.405, 4.001], [0.383, 7.53, 3.273], [10.664, 9.727, 13.12], [7.331, 4.694, 1.226], [2.128, 7.188, 10.253], [12.217, 6.204, 0.21]], "Sb": [[9.288, 9.726, 6.95], [3.949, 10.289, 0.882], [12.595, 0.988, 7.392], [10.387, 8.239, 4.695], [7.133, 3.848, 5.898], [5.016, 12.059, 4.333], [11.875, 12.249, 2.385], [3.431, 0.83, 7.498], [1.44, 2.028, 11.146], [1.085, 3.083, 4.698], [13.375, 7.506, 7.319], [9.15, 1.967, 9.33], [12.695, 2.398, 1.182], [5.0, 12.085, 7.366]], "Te": [[2.045, 9.41, 8.491], [4.485, 4.007, 4.83], [11.932, 5.815, 2.853], [11.102, 8.818, 8.869], [9.844, 10.391, 1.836], [3.058, 4.367, 11.759], [9.562, 3.17, 2.155], [7.183, 0.584, 4.317], [3.641, 5.798, 8.391], [13.479, 5.977, 9.754], [9.995, 7.203, 12.872], [2.837, 10.05, 4.479], [5.627, 2.594, 1.159], [7.534, 12.863, 8.33], [3.357, 10.43, 11.729], [10.038, 2.466, 6.424], [12.469, 3.966, 12.411], [12.712, 1.136, 4.167], [8.97, 0.443, 2.093], [11.863, 1.032, 10.164], [12.969, 9.385, 4.902], [7.663, 6.116, 3.566], [10.65, 11.934, 5.744], [0.626, 7.647, 13.148], [13.655, 11.408, 10.881], [11.475, 0.129, 0.016], [1.668, 6.401, 5.359], [1.247, 12.707, 7.191], [9.475, 11.348, 11.519], [4.815, 12.855, 1.171], [7.353, 6.499, 6.889], [6.767, 9.777, 4.238], [2.024, 5.028, 2.083], [0.636, 3.223, 7.525], [6.288, 8.855, 9.558], [2.907, 0.972, 3.998], [4.134, 6.712, 1.534], [6.506, 9.191, 13.589], [8.501, 1.632, 12.185], [1.712, 1.133, 0.316], [0.554, 11.029, 1.409], [6.741, 5.348, 12.131], [3.498, 0.332, 10.34], [6.246, 2.885, 8.578], [9.821, 4.725, 9.661], [11.206, 5.953, 6.175]]}}, "run_times": ["a learned potential's quench at 0.5 K/ps in LAMMPS, 4 melts to a run, 4 runs (400 atoms): 5,570 to 6,731 s each on 4 vCPUs (AMD EPYC).", "a learned potential's quench of 6 small cells in LAMMPS (78 atoms): 208 s on 4 vCPUs (AMD EPYC).", "r²SCAN-D3 relaxation, 6 runs (78 to 79 atoms): 244 to 568 s each on 16 vCPUs (AMD EPYC, Intel Xeon).", "r²SCAN-D3 single point, 6 runs (78 to 79 atoms): 9 to 31 s each on 16 vCPUs (AMD EPYC, Intel Xeon).", "HSE06 single point, 6 runs (78 to 79 atoms): 25 to 118 s each on 16 vCPUs (AMD EPYC, Intel Xeon)."]}